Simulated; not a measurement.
{"material": "I-4 Ti₃Ge(110) on P6₃mc CdSe(11-20)", "family": "metals on semiconductors and insulators", "design": {"substrate": "CdSe", "film": "Ti3Ge", "fit": 1}, "method": "One abrupt interface between two stoichiometric slabs in vacuum, at 0 K, with the film strained to the substrate. Indices are on the axes of each space group's standard setting. Each crystal was relaxed beforehand in r²SCAN+rVV10 in VASP. The learned potential PET-MAD ranked its faces and endings, and with D3 chose the arrangement, and but for magnetic metals and some other magnets set the film's thinning and inner displacements and each slab's far face, which DFT holds as they are. r²SCAN+rVV10 in our DFT code (PAW, 480 eV, dipole correction) relaxed up to 6 Å on each side of the interface, and the same atoms of each slab alone, for up to three pairs of endings. The values are those of the pair with the highest work of separation less the cost of its two cuts, which is the potential's less what the bare slabs gain in DFT. Band edges are those of the unstrained bulk crystals in HSE06, plus any spin–orbit shift from r²SCAN in VASP, lined up by the atoms' potentials in each slab's middle, and followed to the interface along any field there.", "check_against_measurements": {"summary": "The barriers were compared with published measurements on 249 pairs, whatever face was measured and with a pair's two barriers related by its measured gap, and were 0.45 eV off for electrons and 0.53 for holes (root mean square), with the largest misses on wide gaps. Their differences between two substrates under one metal beat predicting none, though for electrons only narrowly without the gaps of over 5 eV, but those between two metals on one substrate didn't: they were 0.44 eV off against 0.38, though 70% of those measured at 0.2 eV or more had the right sign. The works were compared with those of 62 pairs, mostly from liquid drops on ceramics or glass and then raised by 28% (the median by which the solid metals' calculated surface energies exceed their liquids' measured surface tensions), and were 0.76 J/m² too high on average, most of all on nitrides, SiC and diamond, and their differences were worse than predicting none (1.04 against 0.54 J/m²). The dipole is unchecked. Where two metals' barriers were calculated to differ by 0.65 eV or more, the measured difference was typically a third of that, so a ranking of metals is the calculation's, and may not hold in real contacts. The 25 electron barriers that were calculated at 0.6 eV or less, with 1.5 eV or more for holes, were 0.5 eV too low on average. About a fifth of the library was added after this comparison: most of its magnets, ordered alloys and semimetals, every crystal of over 24 atoms, and those with Pr, Nd or a noble gas. Eleven electron barriers with those metals, seven of them Cr's, were then 0.77 eV off, or 0.43 without Cr on BN, which was 2.2 eV too low. Three more were stopped unfinished.", "properties": {"electron barrier": {"bar": "missed, with an error in a change of substrate of 0.63 eV, against a bar of 0.40 and 1.31 for predicting no change", "least_change_taken_as_resolved": "0.65 eV"}, "hole barrier": {"bar": "missed, with an error in a change of substrate of 0.80 eV, against a bar of 0.40 and 1.71 for predicting no change", "least_change_taken_as_resolved": "0.8 eV"}}, "failed": {"a barrier's change between two metals on one substrate": "an error of 0.44 eV, against a bar of 0.40 and 0.38 for predicting no change", "work of separation": "an error in a change of 1.04 J/m², against a bar of 0.45 and 0.54 for predicting no change"}}, "known_limit": "Against measurements of liquid metals on crystals with a gap, this method's works of separation did worse than predicting no change. They are those of ideal, clean faces, and can be many times the measured ones, above all on diamond, SiC and nitrides.", "warnings": ["Nothing tests how far the two crystals would react in time, or whether this interface could be grown. Other faces, endings or oxygen contents can give very different values."], "caution": "Some of these results are doubtful; see the notes after them.", "substrate": {"formula": "CdSe", "space_group": "P6_3mc", "lattice_lengths_A": [4.328, 4.328, 7.049], "face": "(11-20)", "cells_in_the_ending": 1, "outer_planes_before_relaxing": "Cd₂Se₂, Cd₂Se₂ at 2.2 Å", "on_the_relaxed_bare_face": "each element's outermost atom lies at a depth of 0.0 Å for Se and 0.7 Å for Cd", "hse06_gap_eV": 1.46, "r2scan_rvv10_gap_without_spin_orbit_coupling_eV": 1.08, "spin_orbit_coupling_included": true, "bare_ionisation_energy_eV": 6.15, "bare_electron_affinity_eV": 4.69}, "film": {"formula": "Ti3Ge", "space_group": "I-4", "lattice_lengths_A": [10.184, 10.184, 5.129], "face": "(110)", "cells_in_the_ending": 1, "outer_planes_before_relaxing": "Ti₂, TiGe at 0.5 Å, Ge at 1.1 Å, Ti at 1.5 Å", "on_the_relaxed_bare_face": "each element's outermost atom lies at a depth of 0.0 Å for Ti and 0.2 Å for Ge", "note": "The lattice lengths are the unstrained crystal's, and the bare levels the strained film's.", "bare_work_function_eV": 3.61}, "fit": "3 cells of Ti₃Ge(110) on 2 of CdSe(11-20), with [1-13] along [1-101], in 105.7 Å² and 184 atoms; the film is strained by −2.1% and −2.5% in the plane and +1.5% along its normal", "values": {"electron_barrier_eV": -0.23, "hole_barrier_eV": 1.69, "work_of_separation_J_per_m2": 1.59, "shortest_distance_across_A": 2.51, "interface_dipole_eV": -0.85}, "standard_errors": {"electron_barrier_eV": 0.23, "hole_barrier_eV": 0.23, "interface_dipole_eV": 0.23}, "definitions": {"electron_barrier_eV": "The substrate's conduction edge less the Fermi level.", "hole_barrier_eV": "The Fermi level less the substrate's valence edge.", "work_of_separation_J_per_m2": "The energy to part the interface into two relaxed slabs, with the film still strained.", "shortest_distance_across_A": "The shortest distance between an atom of the substrate and one of the film.", "interface_dipole_eV": "How far joining raises the film's levels against the substrate's, from where a common vacuum level puts them.", "standard_errors": "Rough allowances for tied endings, a field in a slab, charge in r²SCAN's bands or a semimetal's gap on the k-mesh. They aren't statistical, and leave out the method's own error."}, "search": ["the learned potential PET-MAD, with D3's dispersion, relaxed 32 placings, and has a work of separation of 1.74 J/m² for this one", "CdSe ends, before relaxing and in one cell of its face, in Cd₂Se₂, Cd₂Se₂ at 2.2 Å", "Ti₃Ge ends, before relaxing and in one cell of its face, in Ti₂, TiGe at 0.5 Å, Ge at 1.1 Å, Ti at 1.5 Å"], "other_endings": [], "bonding": "shortest distance across 2.51 Å (Ti–Se, the film's atom first); contacts within 1.17 times their covalent radii and 0.7 Å of both atoms' shortest: Ti–Se 10.4 per nm² at 2.51–2.86 Å, Ti–Cd 12.3 per nm² at 2.74–3.22 Å, Ge–Cd 1.9 per nm² at 3.06–3.08 Å", "structure": {"cell_A": [[7.049, 7.497, 0.0], [-7.049, 7.497, 0.0], [0.0, 0.0, 50.4]], "symbols": "Cd Cd Se Se Cd Cd Se Se Cd Cd Se Se Cd Cd Se Se Cd Cd Se Se Cd Cd Se Se Cd Cd Se Se Cd Cd Se Se Cd Cd Se Se Cd Cd Se Se Cd Cd Se Se Cd Cd Se Se Cd Cd Se Se Cd Cd Se Se Cd Cd Se Se Cd Cd Se Se Cd Cd Se Se Cd Cd Se Se Cd Cd Se Se Cd Cd Se Se Cd Cd Se Se Cd Cd Se Se Ti Ti Ge Ti Ge Ti Ti Ti Ti Ti Ti Ge Ti Ge Ti Ti Ti Ti Ge Ti Ge Ti Ti Ti Ti Ti Ti Ge Ti Ge Ti Ti Ti Ti Ge Ti Ge Ti Ti Ti Ti Ti Ti Ge Ti Ge Ti Ti Ti Ti Ge Ti Ge Ti Ti Ti Ti Ti Ti Ge Ti Ge Ti Ti Ti Ti Ge Ti Ge Ti Ti Ti Ti Ti Ti Ge Ti Ge Ti Ti Ti Ti Ge Ti Ge Ti Ti Ti Ti Ti Ti Ge Ti Ge Ti Ti", "substrate_atoms": 88, "positions_from_the_learned_potential_A": [[-0.38, 12.06, 7.62], [-3.91, 10.42, 7.62], [4.26, 5.13, 6.92], [0.74, 2.36, 6.92], [-0.02, 8.74, 9.16], [3.5, 6.25, 9.16], [-2.7, 8.77, 9.26], [0.82, 6.22, 9.26], [-0.03, 12.48, 11.44], [-3.56, 10.01, 11.44], [4.36, 5.01, 11.37], [0.84, 2.48, 11.37], [-0.0, 8.75, 13.56], [3.52, 6.25, 13.56], [-2.65, 8.75, 13.56], [0.87, 6.25, 13.56], [-0.0, 12.5, 15.72], [-3.53, 10.0, 15.72], [4.39, 5.0, 15.72], [0.87, 2.5, 15.72], [-0.0, 8.75, 17.89], [3.52, 6.25, 17.89], [-2.65, 8.75, 17.89], [0.87, 6.25, 17.89], [-0.0, 12.5, 20.05], [-3.53, 10.0, 20.05], [4.39, 5.0, 20.05], [0.87, 2.5, 20.05], [-0.0, 8.75, 22.22], [3.52, 6.25, 22.22], [-2.65, 8.75, 22.22], [0.87, 6.25, 22.22], [-0.1, 12.56, 24.38], [-3.46, 9.87, 24.42], [4.34, 4.9, 24.33], [0.94, 2.59, 24.31], [0.11, 8.72, 26.62], [3.49, 6.02, 26.54], [-2.56, 8.57, 26.55], [0.86, 6.21, 26.72], [-6.19, 7.16, 29.1], [-4.02, 9.61, 28.42], [-2.38, 12.22, 28.51], [-0.42, 2.85, 28.29], [-0.38, 4.56, 7.62], [3.14, 10.42, 7.62], [-2.79, 5.13, 6.92], [0.74, 9.86, 6.92], [-0.02, 1.24, 9.16], [-3.55, 6.25, 9.16], [4.35, 8.77, 9.26], [0.82, 13.71, 9.26], [-0.03, 4.98, 11.44], [3.49, 10.01, 11.44], [-2.69, 5.01, 11.37], [0.84, 9.98, 11.37], [-0.0, 1.25, 13.56], [-3.53, 6.25, 13.56], [4.39, 8.75, 13.56], [0.87, 13.74, 13.56], [-0.0, 5.0, 15.72], [3.52, 10.0, 15.72], [-2.65, 5.0, 15.72], [0.87, 10.0, 15.72], [-0.0, 1.25, 17.89], [-3.53, 6.25, 17.89], [4.39, 8.75, 17.89], [0.87, 13.74, 17.89], [-0.0, 5.0, 20.05], [3.52, 10.0, 20.05], [-2.65, 5.0, 20.05], [0.87, 10.0, 20.05], [-0.0, 1.25, 22.22], [-3.53, 6.25, 22.22], [4.39, 8.75, 22.22], [0.87, 13.74, 22.22], [0.03, 5.07, 24.43], [3.34, 10.14, 24.16], [-2.64, 5.01, 24.4], [0.74, 10.05, 24.46], [-0.34, 1.23, 26.07], [-3.66, 6.16, 26.51], [4.11, 8.53, 26.1], [0.75, 13.91, 26.53], [1.03, 4.97, 29.07], [3.75, 9.1, 28.58], [-3.81, 4.7, 28.76], [0.56, 9.61, 29.33], [0.49, 9.78, 43.48], [3.06, 10.98, 43.33], [-4.46, 5.95, 43.28], [-1.93, 11.08, 42.84], [-1.55, 8.58, 42.62], [0.64, 12.08, 42.01], [-3.48, 4.77, 40.94], [2.1, 9.94, 40.9], [-0.57, 9.94, 40.52], [-2.02, 12.26, 40.41], [0.95, 12.1, 39.3], [-3.96, 6.16, 38.83], [3.49, 11.13, 38.26], [-1.0, 8.44, 38.29], [-1.54, 10.96, 37.85], [1.03, 9.85, 37.73], [0.57, 12.35, 36.34], [-3.92, 5.97, 36.2], [2.59, 10.93, 35.77], [-1.9, 8.66, 35.79], [-1.5, 11.17, 35.25], [0.63, 9.61, 34.8], [3.6, 9.76, 33.72], [2.12, 12.49, 33.62], [-0.46, 12.56, 33.37], [-2.13, 9.69, 33.22], [0.87, 9.71, 32.11], [3.06, 11.18, 31.7], [-3.58, 6.11, 30.86], [-1.28, 11.19, 31.45], [-1.52, 8.65, 30.64], [0.99, 12.06, 30.43], [0.49, 4.78, 43.48], [3.06, 5.98, 43.33], [2.59, 8.45, 43.28], [-1.93, 6.08, 42.84], [-1.55, 3.59, 42.62], [0.64, 7.08, 42.01], [3.57, 7.27, 40.94], [2.1, 4.94, 40.9], [-0.57, 4.94, 40.52], [-2.02, 7.26, 40.41], [0.95, 7.11, 39.3], [3.08, 8.66, 38.83], [3.49, 6.13, 38.26], [-1.0, 3.44, 38.29], [-1.54, 5.96, 37.85], [1.03, 4.85, 37.73], [0.57, 7.35, 36.34], [3.13, 8.47, 36.2], [2.59, 5.93, 35.77], [-1.9, 3.67, 35.79], [-1.52, 6.19, 35.18], [0.63, 4.64, 34.72], [3.7, 4.74, 33.53], [2.11, 7.45, 33.59], [-0.54, 7.49, 33.14], [-2.0, 4.81, 33.03], [0.91, 4.7, 31.98], [3.09, 6.2, 31.55], [3.49, 8.7, 31.26], [-1.03, 6.09, 30.86], [-1.8, 3.55, 30.29], [1.11, 7.45, 30.55], [-6.56, 7.28, 43.48], [-3.99, 8.48, 43.33], [2.59, 3.45, 43.28], [5.12, 8.58, 42.84], [5.5, 6.09, 42.62], [0.64, 2.09, 42.01], [-3.48, 9.77, 40.94], [-4.95, 7.44, 40.9], [6.48, 7.44, 40.52], [-2.02, 2.26, 40.41], [0.95, 2.11, 39.3], [3.08, 3.66, 38.83], [-3.56, 8.63, 38.26], [-1.0, 13.44, 38.29], [5.51, 8.46, 37.85], [-6.02, 7.35, 37.73], [0.57, 2.35, 36.34], [3.13, 3.47, 36.2], [-4.46, 8.43, 35.77], [5.15, 6.16, 35.79], [5.56, 8.69, 35.24], [-6.41, 7.17, 34.74], [-3.47, 7.27, 33.57], [2.08, 2.46, 33.5], [-0.58, 2.51, 33.17], [5.04, 7.27, 33.18], [-6.11, 7.11, 31.93], [-3.98, 8.67, 31.44], [3.35, 3.71, 30.71], [5.97, 8.51, 31.06], [5.39, 6.0, 30.52], [0.98, 2.36, 30.41]], "relaxed_positions_A": [[-0.38, 12.06, 7.62], [-3.91, 10.42, 7.62], [4.26, 5.13, 6.92], [0.74, 2.36, 6.92], [-0.02, 8.74, 9.16], [3.5, 6.25, 9.16], [-2.7, 8.77, 9.26], [0.82, 6.22, 9.26], [-0.03, 12.48, 11.44], [-3.56, 10.01, 11.44], [4.36, 5.01, 11.37], [0.84, 2.48, 11.37], [-0.0, 8.75, 13.56], [3.52, 6.25, 13.56], [-2.65, 8.75, 13.56], [0.87, 6.25, 13.56], [-0.0, 12.5, 15.72], [-3.53, 10.0, 15.72], [4.39, 5.0, 15.72], [0.87, 2.5, 15.72], [-0.0, 8.75, 17.89], [3.52, 6.25, 17.89], [-2.65, 8.75, 17.89], [0.87, 6.25, 17.89], [-0.0, 12.5, 20.05], [-3.53, 10.0, 20.05], [4.39, 5.0, 20.05], [0.87, 2.5, 20.05], [-0.0, 8.75, 22.22], [3.52, 6.25, 22.22], [-2.65, 8.75, 22.22], [0.87, 6.25, 22.22], [-0.1, 12.55, 24.39], [-3.46, 9.86, 24.44], [4.34, 4.88, 24.3], [0.95, 2.61, 24.28], [0.11, 8.75, 26.71], [3.52, 5.98, 26.56], [-2.57, 8.58, 26.57], [0.87, 6.22, 26.74], [-6.14, 7.19, 29.12], [-4.11, 9.6, 28.42], [-2.37, 12.16, 28.51], [-0.45, 2.85, 28.25], [-0.38, 4.56, 7.62], [3.14, 10.42, 7.62], [-2.79, 5.13, 6.92], [0.74, 9.86, 6.92], [-0.02, 1.24, 9.16], [-3.55, 6.25, 9.16], [4.35, 8.77, 9.26], [0.82, 13.71, 9.26], [-0.03, 4.98, 11.44], [3.49, 10.01, 11.44], [-2.69, 5.01, 11.37], [0.84, 9.98, 11.37], [-0.0, 1.25, 13.56], [-3.53, 6.25, 13.56], [4.39, 8.75, 13.56], [0.87, 13.74, 13.56], [-0.0, 5.0, 15.72], [3.52, 10.0, 15.72], [-2.65, 5.0, 15.72], [0.87, 10.0, 15.72], [-0.0, 1.25, 17.89], [-3.53, 6.25, 17.89], [4.39, 8.75, 17.89], [0.87, 13.74, 17.89], [-0.0, 5.0, 20.05], [3.52, 10.0, 20.05], [-2.65, 5.0, 20.05], [0.87, 10.0, 20.05], [-0.0, 1.25, 22.22], [-3.53, 6.25, 22.22], [4.39, 8.75, 22.22], [0.87, 13.74, 22.22], [0.04, 5.08, 24.47], [3.35, 10.14, 24.2], [-2.63, 5.01, 24.38], [0.74, 10.03, 24.47], [-0.31, 1.22, 26.07], [-3.64, 6.16, 26.53], [4.15, 8.48, 26.07], [0.75, 13.89, 26.52], [1.12, 4.89, 29.05], [3.85, 9.09, 28.56], [-3.83, 4.65, 28.71], [0.6, 9.58, 29.35], [0.51, 9.8, 43.47], [3.08, 11.0, 43.32], [-4.44, 5.98, 43.27], [-1.91, 11.1, 42.83], [-1.52, 8.61, 42.61], [0.66, 12.1, 42.01], [-3.46, 4.79, 40.94], [2.13, 9.96, 40.89], [-0.54, 9.96, 40.51], [-2.0, 12.28, 40.4], [0.97, 12.13, 39.29], [-3.94, 6.18, 38.82], [3.51, 11.15, 38.25], [-0.98, 8.46, 38.28], [-1.52, 10.98, 37.84], [1.05, 9.87, 37.72], [0.59, 12.37, 36.33], [-3.9, 5.99, 36.2], [2.61, 10.95, 35.76], [-1.88, 8.69, 35.79], [-1.49, 11.19, 35.25], [0.64, 9.63, 34.79], [3.63, 9.78, 33.69], [2.15, 12.52, 33.61], [-0.45, 12.6, 33.39], [-2.11, 9.72, 33.2], [0.88, 9.73, 32.14], [3.06, 11.19, 31.66], [-3.6, 6.11, 30.79], [-1.24, 11.21, 31.42], [-1.51, 8.6, 30.69], [1.0, 12.09, 30.42], [0.51, 4.81, 43.47], [3.08, 6.0, 43.32], [2.61, 8.47, 43.27], [-1.91, 6.1, 42.83], [-1.52, 3.61, 42.61], [0.66, 7.1, 42.01], [3.59, 7.29, 40.94], [2.13, 4.96, 40.89], [-0.54, 4.96, 40.51], [-2.0, 7.28, 40.4], [0.97, 7.13, 39.29], [3.11, 8.68, 38.82], [3.51, 6.16, 38.25], [-0.98, 3.46, 38.28], [-1.52, 5.98, 37.84], [1.05, 4.87, 37.72], [0.59, 7.37, 36.33], [3.15, 8.49, 36.2], [2.61, 5.95, 35.76], [-1.88, 3.69, 35.79], [-1.5, 6.22, 35.18], [0.64, 4.65, 34.7], [3.72, 4.73, 33.52], [2.12, 7.47, 33.6], [-0.53, 7.51, 33.12], [-2.01, 4.82, 33.06], [0.9, 4.67, 31.99], [3.06, 6.2, 31.54], [3.46, 8.7, 31.25], [-1.06, 6.06, 30.86], [-1.76, 3.52, 30.33], [1.07, 7.41, 30.53], [-6.53, 7.31, 43.47], [-3.97, 8.5, 43.32], [2.61, 3.48, 43.27], [5.14, 8.6, 42.83], [5.52, 6.11, 42.61], [0.66, 2.11, 42.01], [-3.46, 9.79, 40.94], [-4.92, 7.46, 40.89], [6.5, 7.46, 40.51], [-2.0, 2.29, 40.4], [0.97, 2.13, 39.29], [3.11, 3.69, 38.82], [-3.54, 8.65, 38.25], [-0.98, 13.46, 38.28], [5.53, 8.48, 37.84], [-6.0, 7.37, 37.72], [0.59, 2.37, 36.33], [3.15, 3.49, 36.2], [-4.44, 8.45, 35.76], [5.17, 6.19, 35.79], [5.58, 8.72, 35.22], [-6.38, 7.18, 34.74], [-3.43, 7.29, 33.53], [2.12, 2.46, 33.49], [-0.56, 2.52, 33.15], [5.01, 7.26, 33.16], [-6.11, 7.11, 31.92], [-3.97, 8.67, 31.37], [3.37, 3.73, 30.73], [5.96, 8.51, 31.06], [5.37, 6.02, 30.5], [0.95, 2.36, 30.45]], "largest_force_eV_per_A": 0.044}, "notes_on_the_results": {"warnings": ["The Fermi level has reached r²SCAN's own conduction band, whose carriers hold it back, so the barriers are less sure. The edges are read just behind the relaxed atoms.", "A negative barrier's size isn't reliable, since the edges were corrected after the charge had settled, and the k-mesh misses the band's extremum. It means that there is little or no barrier, and that the other is about the gap.", "The joined cell has rearranged, moving an atom of Cd in CdSe by 2.4 Å, and another search could end elsewhere.", "The crystals have begun to react or mix, and the values include that. These atoms have lost at least half of their shortest bonds to their own crystal, and are bonded to the other: 1 Cd of CdSe (from Se to Ti)."]}, "run_times": ["structure search with the learned potential PET-MAD and D3 (184 atoms): 386 s on 16 vCPUs (AMD EPYC).", "r²SCAN+rVV10 potentials and edges of a bulk crystal in our DFT code (4 atoms): 6 s on 16 vCPUs (AMD EPYC).", "HSE06 band edges of a bulk crystal in our DFT code (4 atoms): 26 s on 16 vCPUs (Intel Xeon).", "r²SCAN+rVV10 relaxation of a slab in our DFT code, 3 runs (88 to 184 atoms): 57 to 943 s each on 16 vCPUs (AMD EPYC).", "r²SCAN+rVV10 single point of a slab in our DFT code (184 atoms): 563 s on 60 vCPUs (Intel Xeon).", "r²SCAN+rVV10 single point of a slab in our DFT code, 2 runs (88 to 96 atoms): 185 to 282 s each on 16 vCPUs (AMD EPYC, Intel Xeon)."]}